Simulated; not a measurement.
{"material": "P4₂/mnm MoO₂(001) on P3₁21 GaAsO₄(01-12)", "family": "metals on semiconductors and insulators", "design": {"substrate": "GaAsO4", "film": "MoO2 P4_2/mnm", "fit": 1}, "method": "One abrupt interface between two stoichiometric slabs in vacuum, at 0 K, with the film strained to the substrate. Indices are on the axes of each space group's standard setting. Each crystal was relaxed beforehand in r²SCAN+rVV10 in VASP. The learned potential PET-MAD ranked its faces and endings, and with D3 chose the arrangement, and but for magnetic metals and some other magnets set the film's thinning and inner displacements and each slab's far face, which DFT holds as they are. r²SCAN+rVV10 in our DFT code (PAW, 480 eV, dipole correction) relaxed up to 6 Å on each side of the interface, and the same atoms of each slab alone, for up to three pairs of endings. The values are those of the pair with the highest work of separation less the cost of its two cuts, which is the potential's less what the bare slabs gain in DFT. That pair's bare substrate is then looked up in a table, made once beforehand, of the slabs that this library's calculations relaxed for the same cut of that face. The lowest in the same cell and on the same k-mesh is taken, unless one on another mesh, or in a smaller cell that tiles this one, is clearly lower. Any with more paired anions is passed over. The table's slab is run as it stands, in this cell and on this k-mesh, and here it's 0.13 J/m² lower than the search's own. So the work of separation, the substrate's bare levels and the dipole are that slab's. The bare film is the search's own, and may not be its lowest. The field that carries the joined cell's band edges to the interface is still fitted with the search's own slab. Band edges are those of the unstrained bulk crystals in HSE06, plus any spin–orbit shift, lined up by the atoms' potentials in each slab's middle, and followed to the interface along any field there. The spin–orbit shifts of GaAsO₄ are from r²SCAN in VASP.", "check_against_measurements": {"summary": "The barriers were compared with published measurements on 249 pairs, whatever face was measured and with a pair's two barriers related by its measured gap, and were 0.45 eV off for electrons and 0.53 for holes (root mean square), with the largest misses on wide gaps. Their differences between two substrates under one metal beat predicting none, though for electrons only narrowly without the gaps of over 5 eV, but those between two metals on one substrate didn't: they were 0.44 eV off against 0.38, though 70% of those measured at 0.2 eV or more had the right sign. The works were compared with those of 62 pairs, mostly from liquid drops on ceramics or glass and then raised by 28% (the median by which the solid metals' calculated surface energies exceed their liquids' measured surface tensions), and were 0.76 J/m² too high on average, most of all on nitrides, SiC and diamond, and their differences were worse than predicting none (1.04 against 0.54 J/m²). The dipole is unchecked. Where two metals' barriers were calculated to differ by 0.65 eV or more, the measured difference was typically a third of that, so a ranking of metals is the calculation's, and may not hold in real contacts. The 25 electron barriers that were calculated at 0.6 eV or less, with 1.5 eV or more for holes, were 0.5 eV too low on average. About a fifth of the library was added after this comparison: most of its magnets, ordered alloys and semimetals, every crystal of over 24 atoms, and those with Pr, Nd or a noble gas. Eleven electron barriers with those metals, seven of them Cr's, were then 0.77 eV off, or 0.43 without Cr on BN, which was 2.2 eV too low. Three more were stopped unfinished.", "properties": {"electron barrier": {"bar": "missed, with an error in a change of substrate of 0.63 eV, against a bar of 0.40 and 1.31 for predicting no change", "least_change_taken_as_resolved": "0.65 eV"}, "hole barrier": {"bar": "missed, with an error in a change of substrate of 0.80 eV, against a bar of 0.40 and 1.71 for predicting no change", "least_change_taken_as_resolved": "0.8 eV"}}, "failed": {"a barrier's change between two metals on one substrate": "an error of 0.44 eV, against a bar of 0.40 and 0.38 for predicting no change", "work of separation": "an error in a change of 1.04 J/m², against a bar of 0.45 and 0.54 for predicting no change"}}, "known_limit": "Against measurements of liquid metals on crystals with a gap, this method's works of separation did worse than predicting no change. They are those of ideal, clean faces, and can be many times the measured ones, above all on diamond, SiC and nitrides.", "warnings": ["MoO₂ is taken to have no magnetic order, and so has no spin here, whether or not r²SCAN would give it a moment.", "Nothing tests how far the two crystals would react in time, or whether this interface could be grown. Other faces, endings or oxygen contents can give very different values."], "caution": "Some of these results are doubtful; see the notes after them.", "substrate": {"formula": "GaAsO4", "space_group": "P3_121", "lattice_lengths_A": [4.926, 4.926, 11.423], "face": "(01-12)", "cells_in_the_ending": 1, "outer_planes_before_relaxing": "O, O at 0.7 Å, GaAsO₂ at 1.5 Å, GaAsO₄ at 2.0 Å", "on_the_relaxed_bare_face": "each element's outermost atom lies at a depth of 0.0 Å for O, 1.1 Å for As and 1.3 Å for Ga", "hse06_gap_eV": 5.31, "r2scan_rvv10_gap_without_spin_orbit_coupling_eV": 4.0, "spin_orbit_coupling_included": true, "bare_ionisation_energy_eV": 9.49, "bare_electron_affinity_eV": 4.18}, "film": {"formula": "MoO2", "space_group": "P4_2/mnm", "lattice_lengths_A": [4.912, 4.912, 2.706], "face": "(001)", "cells_in_the_ending": 1, "outer_planes_before_relaxing": "MoO₂, MoO₂ at 1.4 Å, MoO₂ at 2.7 Å", "on_the_relaxed_bare_face": "each element's outermost atom lies at a depth of 0.0 Å for O and 0.2 Å for Mo", "note": "The lattice lengths are the unstrained crystal's, and the bare levels the strained film's.", "bare_work_function_eV": 4.22}, "fit": "3 cells of MoO₂(001) on 1 of GaAsO₄(01-12), with [100] along [2-1-10], in 70.2 Å² and 189 atoms; the film is strained by +0.3% and −3.2% in the plane and +1.8% along its normal", "values": {"electron_barrier_eV": 1.56, "hole_barrier_eV": 3.75, "work_of_separation_J_per_m2": 1.26, "shortest_distance_across_A": 1.89, "interface_dipole_eV": -1.52}, "standard_errors": {}, "definitions": {"electron_barrier_eV": "The substrate's conduction edge less the Fermi level.", "hole_barrier_eV": "The Fermi level less the substrate's valence edge.", "work_of_separation_J_per_m2": "The energy to part the interface into two relaxed slabs, with the film still strained.", "shortest_distance_across_A": "The shortest distance between an atom of the substrate and one of the film.", "interface_dipole_eV": "How far joining raises the film's levels against the substrate's, from where a common vacuum level puts them."}, "search": ["the learned potential PET-MAD, with D3's dispersion, relaxed 32 placings, and has a work of separation of 1.26 J/m² for this one, against its own bare slabs", "GaAsO₄ ends, before relaxing and in one cell of its face, in O, O at 0.7 Å, GaAsO₂ at 1.5 Å, GaAsO₄ at 2.0 Å", "MoO₂ ends, before relaxing and in one cell of its face, in MoO₂, MoO₂ at 1.4 Å, MoO₂ at 2.7 Å"], "other_endings": [], "bonding": "shortest distance across 1.89 Å (Mo–O, the film's atom first); contacts within 1.17 times their covalent radii and 0.7 Å of both atoms' shortest: Mo–O 5.7 per nm² at 1.89–2.29 Å, O–Ga 1.4 per nm² at 1.97 Å", "structure": {"cell_A": [[4.926, 0.0, 0.0], [0.0, 14.257, 0.0], [0.0, 0.0, 46.08]], "symbols": "O O O O Ga As O O Ga As O O As Ga O O O O O O O O Ga As O O Ga As O O As Ga O O O O O O O O Ga As O O Ga As O O As Ga O O O O O O O O Ga As O O Ga As O O As Ga O O O O O O O O Ga As O O Ga As O O As Ga O O O O O O O O Ga As O O Ga As O O As Ga O O O O Mo O O Mo O O Mo O O Mo O O Mo O O Mo O O Mo O O Mo O O Mo O O Mo O O Mo O O Mo O O Mo O O Mo O O Mo O O Mo O O Mo O O Mo O O Mo O O Mo O O Mo O O Mo O O Mo O O Mo O O Mo O O Mo O O Mo O O", "substrate_atoms": 108, "positions_from_the_learned_potential_A": [[4.35, 3.03, 7.21], [3.5, 9.54, 7.0], [4.26, 0.21, 7.75], [1.82, 7.43, 7.7], [1.28, 11.44, 9.03], [3.61, 4.11, 8.32], [4.35, 5.61, 8.34], [2.09, 12.9, 8.32], [4.75, 1.78, 8.55], [2.76, 8.75, 8.2], [1.97, 4.44, 8.18], [4.47, 11.76, 8.64], [3.69, 13.23, 8.73], [1.18, 6.07, 8.67], [1.65, 9.73, 9.14], [3.79, 2.99, 9.62], [3.76, 8.21, 9.5], [1.17, 1.3, 9.73], [3.82, 13.8, 10.32], [1.32, 6.55, 10.45], [1.69, 11.88, 11.04], [4.2, 4.92, 11.19], [3.58, 8.74, 11.22], [1.05, 1.7, 11.39], [1.8, 3.17, 11.69], [4.44, 10.4, 11.56], [2.76, 13.33, 11.72], [0.29, 6.14, 11.71], [4.41, 1.82, 11.98], [1.92, 9.17, 11.9], [1.09, 10.6, 12.08], [3.56, 3.47, 12.09], [4.23, 7.39, 12.28], [1.71, 0.42, 12.29], [1.29, 5.69, 12.98], [3.79, 12.87, 13.14], [1.33, 11.1, 13.68], [3.75, 4.02, 13.83], [4.17, 9.29, 14.52], [1.77, 2.32, 14.54], [1.1, 6.25, 14.73], [3.55, 13.37, 14.74], [4.29, 0.61, 14.99], [1.93, 7.86, 15.07], [0.26, 10.71, 15.12], [2.74, 3.58, 15.12], [1.93, 13.56, 15.17], [4.29, 6.55, 15.24], [3.55, 8.05, 15.49], [1.1, 0.92, 15.5], [1.77, 4.84, 15.7], [4.17, 12.13, 15.71], [3.75, 3.14, 16.4], [1.33, 10.32, 16.56], [3.79, 8.55, 17.1], [1.29, 1.47, 17.25], [1.71, 6.74, 17.94], [4.23, 14.02, 17.95], [3.56, 3.69, 18.15], [1.09, 10.81, 18.16], [1.83, 12.32, 18.41], [4.39, 5.3, 18.48], [2.73, 8.16, 18.54], [0.28, 1.03, 18.54], [4.39, 11.01, 18.59], [1.83, 3.99, 18.66], [1.09, 5.5, 18.91], [3.56, 12.62, 18.92], [4.23, 2.29, 19.12], [1.71, 9.57, 19.13], [1.29, 0.58, 19.82], [3.79, 7.76, 19.97], [1.33, 6.0, 20.52], [3.75, 13.17, 20.67], [4.17, 4.19, 21.36], [1.77, 11.47, 21.37], [1.16, 1.21, 21.54], [3.54, 8.22, 21.57], [4.26, 9.73, 21.86], [2.0, 2.77, 21.98], [0.26, 5.6, 21.96], [2.73, 12.73, 21.92], [1.92, 8.44, 21.99], [4.34, 1.47, 21.99], [3.63, 2.95, 22.39], [1.09, 10.04, 22.25], [1.83, 14.02, 22.51], [4.16, 7.01, 22.55], [3.68, 12.15, 23.19], [1.3, 5.35, 23.46], [3.97, 3.42, 23.96], [1.14, 10.6, 24.03], [1.94, 1.79, 24.7], [3.87, 9.1, 25.02], [3.58, 13.01, 24.79], [1.51, 5.72, 25.07], [2.1, 7.28, 25.27], [4.51, 0.29, 24.58], [3.27, 2.88, 25.67], [0.09, 10.27, 25.28], [0.02, 5.85, 26.05], [1.88, 13.26, 25.32], [1.1, 0.5, 25.3], [3.23, 8.14, 26.54], [4.21, 11.69, 25.95], [2.26, 4.48, 25.86], [0.92, 9.98, 26.72], [0.77, 0.7, 26.92], [4.56, 11.23, 38.8], [3.22, 0.46, 39.08], [0.97, 12.49, 39.08], [2.1, 13.61, 37.7], [3.51, 12.32, 37.63], [0.68, 0.64, 37.63], [4.56, 11.23, 36.34], [3.14, 0.42, 36.35], [1.05, 12.54, 36.35], [2.1, 13.61, 35.07], [3.51, 12.25, 34.9], [0.68, 0.7, 34.9], [4.56, 11.23, 33.49], [3.19, 0.34, 33.49], [1.0, 12.61, 33.48], [2.1, 13.58, 31.95], [3.52, 12.21, 32.07], [0.71, 0.7, 32.11], [4.57, 11.22, 30.52], [3.19, 0.38, 30.74], [1.03, 12.53, 30.7], [2.11, 13.63, 29.26], [3.51, 12.22, 29.2], [0.71, 0.7, 29.41], [4.76, 11.1, 28.03], [3.2, 0.46, 28.12], [1.07, 12.48, 28.1], [4.56, 1.73, 38.8], [3.22, 5.22, 39.08], [0.97, 2.98, 39.08], [2.1, 4.1, 37.7], [3.51, 2.81, 37.63], [0.68, 5.39, 37.63], [4.56, 1.73, 36.34], [3.14, 5.17, 36.35], [1.05, 3.04, 36.35], [2.1, 4.1, 35.07], [3.51, 2.75, 34.9], [0.68, 5.46, 34.9], [4.56, 1.73, 33.49], [3.19, 5.09, 33.49], [1.0, 3.11, 33.48], [2.1, 4.07, 32.0], [3.48, 2.73, 32.13], [0.74, 5.41, 32.19], [4.54, 1.74, 30.63], [3.14, 5.19, 30.8], [0.98, 3.08, 30.77], [2.05, 4.21, 29.38], [3.41, 2.83, 29.42], [0.58, 5.53, 29.5], [4.57, 1.81, 28.05], [3.21, 5.23, 28.18], [0.9, 3.18, 28.16], [4.56, 6.48, 38.8], [3.22, 9.97, 39.08], [0.97, 7.73, 39.08], [2.1, 8.86, 37.7], [3.51, 7.57, 37.63], [0.68, 10.14, 37.63], [4.56, 6.48, 36.34], [3.14, 9.92, 36.35], [1.05, 7.79, 36.35], [2.1, 8.85, 35.07], [3.51, 7.5, 34.9], [0.68, 10.21, 34.9], [4.56, 6.48, 33.49], [3.19, 9.84, 33.49], [1.0, 7.86, 33.48], [2.08, 8.91, 31.98], [3.45, 7.57, 32.18], [0.65, 10.25, 32.09], [4.55, 6.48, 30.98], [3.18, 9.91, 30.7], [1.05, 7.76, 30.79], [2.2, 8.68, 29.41], [3.68, 7.43, 29.45], [0.77, 10.07, 29.37], [4.65, 6.35, 27.83], [3.27, 9.63, 27.96], [1.18, 7.59, 28.11]], "relaxed_positions_A": [[4.35, 3.03, 7.21], [3.5, 9.54, 7.0], [4.26, 0.21, 7.75], [1.82, 7.43, 7.7], [1.28, 11.44, 9.03], [3.61, 4.11, 8.32], [4.35, 5.61, 8.34], [2.09, 12.9, 8.32], [4.75, 1.78, 8.55], [2.76, 8.75, 8.2], [1.97, 4.44, 8.18], [4.47, 11.76, 8.64], [3.69, 13.23, 8.73], [1.18, 6.07, 8.67], [1.65, 9.73, 9.14], [3.79, 2.99, 9.62], [3.76, 8.21, 9.5], [1.17, 1.3, 9.73], [3.82, 13.8, 10.32], [1.32, 6.55, 10.45], [1.69, 11.88, 11.04], [4.2, 4.92, 11.19], [3.58, 8.74, 11.22], [1.05, 1.7, 11.39], [1.8, 3.17, 11.69], [4.44, 10.4, 11.56], [2.76, 13.33, 11.72], [0.29, 6.14, 11.71], [4.41, 1.82, 11.98], [1.92, 9.17, 11.9], [1.09, 10.6, 12.08], [3.56, 3.47, 12.09], [4.23, 7.39, 12.28], [1.71, 0.42, 12.29], [1.29, 5.69, 12.98], [3.79, 12.87, 13.14], [1.33, 11.1, 13.68], [3.75, 4.02, 13.83], [4.17, 9.29, 14.52], [1.77, 2.32, 14.54], [1.1, 6.25, 14.73], [3.55, 13.37, 14.74], [4.29, 0.61, 14.99], [1.93, 7.86, 15.07], [0.26, 10.71, 15.12], [2.74, 3.58, 15.12], [1.93, 13.56, 15.17], [4.29, 6.55, 15.24], [3.55, 8.05, 15.49], [1.1, 0.92, 15.5], [1.77, 4.84, 15.7], [4.17, 12.13, 15.71], [3.75, 3.14, 16.4], [1.33, 10.32, 16.56], [3.79, 8.55, 17.1], [1.29, 1.47, 17.25], [1.71, 6.74, 17.94], [4.23, 14.02, 17.95], [3.56, 3.69, 18.15], [1.09, 10.81, 18.16], [1.83, 12.32, 18.41], [4.39, 5.3, 18.48], [2.73, 8.16, 18.54], [0.28, 1.03, 18.54], [4.39, 11.01, 18.59], [1.83, 3.99, 18.66], [1.09, 5.5, 18.91], [3.56, 12.62, 18.92], [4.23, 2.29, 19.12], [1.71, 9.57, 19.13], [1.29, 0.58, 19.82], [3.79, 7.76, 19.97], [1.33, 6.0, 20.52], [3.75, 13.17, 20.67], [4.17, 4.19, 21.36], [1.77, 11.47, 21.37], [1.15, 1.18, 21.55], [3.54, 8.23, 21.58], [4.28, 9.73, 21.84], [1.98, 2.77, 21.95], [0.27, 5.6, 21.97], [2.73, 12.72, 21.92], [1.93, 8.45, 21.99], [4.32, 1.46, 21.96], [3.61, 2.94, 22.36], [1.09, 10.05, 22.28], [1.82, 14.01, 22.51], [4.15, 7.0, 22.54], [3.66, 12.16, 23.21], [1.33, 5.38, 23.45], [3.96, 3.41, 23.93], [1.15, 10.63, 24.04], [1.86, 1.82, 24.73], [3.92, 9.09, 25.02], [3.56, 13.02, 24.81], [1.5, 5.78, 25.06], [2.11, 7.33, 25.25], [4.53, 0.27, 24.53], [3.19, 2.92, 25.59], [0.12, 10.28, 25.31], [0.02, 5.82, 26.01], [1.9, 13.33, 25.43], [1.05, 0.52, 25.37], [3.25, 8.15, 26.57], [4.21, 11.7, 25.94], [2.26, 4.54, 25.84], [0.96, 9.97, 26.73], [0.56, 0.77, 26.96], [4.64, 11.13, 38.8], [3.3, 0.36, 39.08], [1.05, 12.39, 39.08], [2.18, 13.51, 37.7], [3.59, 12.22, 37.63], [0.76, 0.54, 37.63], [4.64, 11.13, 36.34], [3.21, 0.32, 36.35], [1.13, 12.44, 36.35], [2.17, 13.51, 35.08], [3.58, 12.15, 34.9], [0.76, 0.6, 34.9], [4.64, 11.13, 33.49], [3.27, 0.24, 33.49], [1.07, 12.52, 33.48], [2.19, 13.46, 32.0], [3.6, 12.1, 32.09], [0.84, 0.56, 32.2], [4.62, 11.14, 30.53], [3.27, 0.29, 30.78], [1.11, 12.45, 30.71], [2.1, 13.66, 29.38], [3.57, 12.21, 29.24], [0.74, 0.64, 29.58], [4.82, 11.12, 28.07], [3.12, 0.6, 28.13], [1.1, 12.47, 28.12], [4.64, 1.63, 38.8], [3.3, 5.12, 39.08], [1.05, 2.88, 39.08], [2.18, 4.0, 37.7], [3.59, 2.71, 37.63], [0.76, 5.29, 37.63], [4.64, 1.63, 36.34], [3.21, 5.07, 36.35], [1.13, 2.94, 36.35], [2.17, 4.0, 35.08], [3.58, 2.65, 34.9], [0.76, 5.36, 34.9], [4.64, 1.63, 33.49], [3.27, 4.99, 33.49], [1.07, 3.01, 33.48], [2.17, 4.0, 32.03], [3.51, 2.68, 32.23], [0.82, 5.32, 32.22], [4.64, 1.62, 30.96], [3.2, 5.08, 30.78], [1.08, 2.98, 30.77], [2.15, 4.03, 29.37], [3.56, 2.69, 29.61], [0.7, 5.39, 29.52], [4.29, 2.01, 27.86], [3.33, 5.11, 28.15], [0.79, 3.14, 28.11], [4.64, 6.38, 38.8], [3.3, 9.87, 39.08], [1.05, 7.64, 39.08], [2.18, 8.76, 37.7], [3.59, 7.47, 37.63], [0.76, 10.04, 37.63], [4.64, 6.38, 36.34], [3.21, 9.82, 36.35], [1.13, 7.69, 36.35], [2.17, 8.76, 35.08], [3.58, 7.4, 34.9], [0.76, 10.11, 34.9], [4.64, 6.38, 33.49], [3.27, 9.74, 33.49], [1.07, 7.76, 33.48], [2.16, 8.8, 31.99], [3.53, 7.46, 32.18], [0.74, 10.16, 32.08], [4.63, 6.36, 30.94], [3.26, 9.81, 30.69], [1.13, 7.66, 30.79], [2.25, 8.61, 29.43], [3.74, 7.33, 29.44], [0.84, 10.01, 29.36], [4.71, 6.27, 27.83], [3.31, 9.55, 27.95], [1.22, 7.48, 28.06]], "largest_force_eV_per_A": 0.087}, "notes_on_the_results": {"warnings": ["The crystals have begun to react or mix, and the values include that. These atoms have lost at least half of their shortest bonds to their own crystal, and are bonded to the other: 1 O of GaAsO₄ (from Ga to Mo).", "Alone, the slab of GaAsO₄ has rearranged, moving an atom of O by 1.8 Å. Its bare levels are that slab's, and the work is measured against it.", "The method joins the film to the table's slab again only where under 0.5 J/m² of work is left, so this joined cell is the search's own, and may not be the lowest. A lower one would have a higher work, and could have another line-up and dipole.", "The comparison with measurements had each search's own bare slabs and joined cell, so it doesn't test a work that is found this way."]}, "run_times": ["structure search with the learned potential PET-MAD and D3 (189 atoms): 662 s on 16 vCPUs (AMD EPYC).", "r²SCAN+rVV10 potentials and edges of a bulk crystal in our DFT code (18 atoms): 16 s on 16 vCPUs (AMD EPYC).", "HSE06 band edges of a bulk crystal in our DFT code (18 atoms): 16 s on 16 vCPUs (AMD EPYC).", "r²SCAN+rVV10 relaxation of a slab in our DFT code, 3 runs (81 to 189 atoms): 80 to 1,071 s each on 16 vCPUs (AMD EPYC, Intel Xeon).", "r²SCAN+rVV10 single point of a slab in our DFT code, 3 runs (81 to 189 atoms): 71 to 573 s each on 16 vCPUs (Intel Xeon).", "r²SCAN+rVV10 single point of the table's slab in our DFT code (108 atoms): 86 s on 16 vCPUs (AMD EPYC).", "HSE06 band edges of GaAsO₄, at listed points and over the zone, in our DFT code (18 atoms): 21 s on 16 vCPUs (AMD EPYC)."]}